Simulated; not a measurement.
{"series": "Wet etching by water, helped by ethylenediamine, with 3 further water molecules: SiF₃ bound to SiH₃ through a bridge", "what_changes": "the bridge", "about": "These values are gathered from the members' own records, and the series may have further members that aren't given here. A pair of members is compared in the methods that have both. The methods disagree on it if two put it in opposite orders, each by more than any stated margin, and it's otherwise too close to tell if one is within that margin. Signs are counted likewise. A percentage is null where the mean size is within the margin. Agreement between methods doesn't show that they're right.", "quantities": [{"quantity": "the free-energy barrier at 25 °C, in kJ/mol, as the largest rise from the separate reactants, their complex or an intermediate", "methods_and_checks": ["Each cluster is a free molecule, whose name gives the bond that breaks after a dash, or as atoms 1 and 2 of its SMILES, and one step's rate isn't a film's etch rate. The functionals' values are def2-TZVPD single points by PySCF 2.15.1, in SMD water unless another continuum is named, on B3LYP-D4's structures, which a learned potential proposed, and with B3LYP-D4's vibrations. Any CCSD(T) is Psi4 1.11's DLPNO, with MP2's correction to the basis limit and ωB97M-V's solvation. The separate reactants are the cluster alone, and the etchant with its waters, each at 1 mol/L but for water, which is pure. Every method's barrier is along the path whose top is the lowest found by ωB97M-V, though it may start from a minimum beside that path, and every method's highest free energy is on that same path, which needn't be the lowest by the other methods. These calculations missed their check against measurements. ωB97M-V's barriers are 13 kJ/mol (17%) off on average for molecules in water, and order 49 of 53 clearly different pairs rightly, but its differences are about as far off as the measured ones are large. Against films' etch rates it's 27 kJ/mol (30%) off for Si, Ge and their compounds, and 44 (54%) too low for metals' oxides. It orders only 24 of 35 clear pairs of films rightly, and wrongly makes nitride faster than silica in dilute HF, and Ge slower than Si in H₂O₂.", "Water's own path also runs in such a bath, so a barrier above water's doesn't mean that this etchant slows the step."], "members": [{"member": "SiF₃–OSiH₃", "note": "Associative. Its record lists a doubt.", "ωB97M-V": 39.0, "PBE0-D3(BJ)": 45.8, "r²SCAN-D4": 43.6, "LC-ωPBE-D3(BJ)": 40.4, "ωB97M-V in C-PCM": 43.9}, {"member": "SiF₃–NHSiH₃", "note": "Associative. Its record lists a doubt.", "ωB97M-V": 49.2, "PBE0-D3(BJ)": 40.3, "r²SCAN-D4": 41.3, "LC-ωPBE-D3(BJ)": 47.0, "ωB97M-V in C-PCM": 43.0}, {"member": "SiF₃–N(SiH₃)₂", "note": "Associative.", "ωB97M-V": 46.9, "PBE0-D3(BJ)": 43.7, "r²SCAN-D4": 39.7, "LC-ωPBE-D3(BJ)": 40.4, "ωB97M-V in C-PCM": 48.1}, {"member": "SiF₃–CH₂SiH₃", "note": "Associative.", "ωB97M-V": 134.5, "PBE0-D3(BJ)": 133.4, "r²SCAN-D4": 124.8, "LC-ωPBE-D3(BJ)": 141.9, "ωB97M-V in C-PCM": 138.0}], "agreement": {"margin": 4.0, "all methods": {"on_each_member's_sign": {"agree": 4, "disagree": 0}, "on_each_pair's_order": {"agree": 3, "disagree": 2, "too_close_to_tell": 1}}, "PBE0-D3(BJ) against ωB97M-V": {"on_each_member's_sign": {"agree": 4, "disagree": 0}, "on_each_pair's_order": {"agree": 3, "disagree": 1, "too_close_to_tell": 2}, "mean_difference": -1.6, "mean_absolute_difference_as_percent_of_the_mean_size": 7.4, "mean_absolute_difference_in_changes_between_members_as_percent_of_their_mean_size": 17.0}, "r²SCAN-D4 against ωB97M-V": {"on_each_member's_sign": {"agree": 4, "disagree": 0}, "on_each_pair's_order": {"agree": 3, "disagree": 0, "too_close_to_tell": 3}, "mean_difference": -5.05, "mean_absolute_difference_as_percent_of_the_mean_size": 10.9, "mean_absolute_difference_in_changes_between_members_as_percent_of_their_mean_size": 15.1}, "LC-ωPBE-D3(BJ) against ωB97M-V": {"on_each_member's_sign": {"agree": 4, "disagree": 0}, "on_each_pair's_order": {"agree": 4, "disagree": 0, "too_close_to_tell": 2}, "mean_difference": 0.025, "mean_absolute_difference_as_percent_of_the_mean_size": 6.5, "mean_absolute_difference_in_changes_between_members_as_percent_of_their_mean_size": 15.7}, "ωB97M-V in C-PCM against ωB97M-V": {"on_each_member's_sign": {"agree": 4, "disagree": 0}, "on_each_pair's_order": {"agree": 4, "disagree": 0, "too_close_to_tell": 2}, "mean_difference": 0.85, "mean_absolute_difference_as_percent_of_the_mean_size": 5.9, "mean_absolute_difference_in_changes_between_members_as_percent_of_their_mean_size": 12.3}}}, {"quantity": "the path's highest free energy above the separate reactants at 25 °C, in kJ/mol", "methods_and_checks": ["Each cluster is a free molecule, whose name gives the bond that breaks after a dash, or as atoms 1 and 2 of its SMILES, and one step's rate isn't a film's etch rate. The functionals' values are def2-TZVPD single points by PySCF 2.15.1, in SMD water unless another continuum is named, on B3LYP-D4's structures, which a learned potential proposed, and with B3LYP-D4's vibrations. Any CCSD(T) is Psi4 1.11's DLPNO, with MP2's correction to the basis limit and ωB97M-V's solvation. The separate reactants are the cluster alone, and the etchant with its waters, each at 1 mol/L but for water, which is pure. Every method's barrier is along the path whose top is the lowest found by ωB97M-V, though it may start from a minimum beside that path, and every method's highest free energy is on that same path, which needn't be the lowest by the other methods. These calculations missed their check against measurements. ωB97M-V's barriers are 13 kJ/mol (17%) off on average for molecules in water, and order 49 of 53 clearly different pairs rightly, but its differences are about as far off as the measured ones are large. Against films' etch rates it's 27 kJ/mol (30%) off for Si, Ge and their compounds, and 44 (54%) too low for metals' oxides. It orders only 24 of 35 clear pairs of films rightly, and wrongly makes nitride faster than silica in dilute HF, and Ge slower than Si in H₂O₂.", "Water's own path also runs in such a bath, so a barrier above water's doesn't mean that this etchant slows the step."], "members": [{"member": "SiF₃–OSiH₃", "ωB97M-V": 29.9, "PBE0-D3(BJ)": 31.7, "r²SCAN-D4": 28.3, "LC-ωPBE-D3(BJ)": 30.9, "ωB97M-V in C-PCM": 32.3}, {"member": "SiF₃–NHSiH₃", "ωB97M-V": 22.8, "PBE0-D3(BJ)": 21.6, "r²SCAN-D4": 19.9, "LC-ωPBE-D3(BJ)": 22.5, "ωB97M-V in C-PCM": 24.1}, {"member": "SiF₃–N(SiH₃)₂", "ωB97M-V": 27.0, "PBE0-D3(BJ)": 31.6, "r²SCAN-D4": 26.8, "LC-ωPBE-D3(BJ)": 30.4, "ωB97M-V in C-PCM": 29.6}, {"member": "SiF₃–CH₂SiH₃", "ωB97M-V": 104.6, "PBE0-D3(BJ)": 106.7, "r²SCAN-D4": 94.0, "LC-ωPBE-D3(BJ)": 110.0, "ωB97M-V in C-PCM": 109.5}], "agreement": {"margin": 4.0, "all methods": {"on_each_member's_sign": {"agree": 4, "disagree": 0}, "on_each_pair's_order": {"agree": 5, "disagree": 0, "too_close_to_tell": 1}}, "PBE0-D3(BJ) against ωB97M-V": {"on_each_member's_sign": {"agree": 4, "disagree": 0}, "on_each_pair's_order": {"agree": 5, "disagree": 0, "too_close_to_tell": 1}, "mean_difference": 1.83, "mean_absolute_difference_as_percent_of_the_mean_size": 5.3, "mean_absolute_difference_in_changes_between_members_as_percent_of_their_mean_size": 7.1}, "r²SCAN-D4 against ωB97M-V": {"on_each_member's_sign": {"agree": 4, "disagree": 0}, "on_each_pair's_order": {"agree": 5, "disagree": 0, "too_close_to_tell": 1}, "mean_difference": -3.82, "mean_absolute_difference_as_percent_of_the_mean_size": 8.3, "mean_absolute_difference_in_changes_between_members_as_percent_of_their_mean_size": 13.1}, "LC-ωPBE-D3(BJ) against ωB97M-V": {"on_each_member's_sign": {"agree": 4, "disagree": 0}, "on_each_pair's_order": {"agree": 5, "disagree": 0, "too_close_to_tell": 1}, "mean_difference": 2.38, "mean_absolute_difference_as_percent_of_the_mean_size": 5.5, "mean_absolute_difference_in_changes_between_members_as_percent_of_their_mean_size": 7.9}, "ωB97M-V in C-PCM against ωB97M-V": {"on_each_member's_sign": {"agree": 4, "disagree": 0}, "on_each_pair's_order": {"agree": 5, "disagree": 0, "too_close_to_tell": 1}, "mean_difference": 2.8, "mean_absolute_difference_as_percent_of_the_mean_size": 6.1, "mean_absolute_difference_in_changes_between_members_as_percent_of_their_mean_size": 4.4}}}]}